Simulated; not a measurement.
{"material": "P4₂/mnm RuO₂(100) on P2₁/c As₂Se₃(010)", "family": "metals on semiconductors and insulators", "design": {"substrate": "As2Se3", "film": "RuO2", "fit": 1}, "method": "One abrupt interface between two stoichiometric slabs in vacuum, at 0 K, with the film strained to the substrate. Indices are on the axes of each space group's standard setting. Each crystal was relaxed beforehand in r²SCAN+rVV10 in VASP. The learned potential PET-MAD ranked its faces and endings, and with D3 chose the arrangement, and but for magnetic metals and some other magnets set the film's thinning and inner displacements and each slab's far face, which DFT holds as they are. r²SCAN+rVV10 in our DFT code (PAW, 480 eV, dipole correction) relaxed up to 6 Å on each side of the interface, and the same atoms of each slab alone, for up to three pairs of endings. The values are those of the pair with the highest work of separation less the cost of its two cuts, which is the potential's less what the bare slabs gain in DFT. Band edges are those of the unstrained bulk crystals in HSE06, plus any spin–orbit shift from r²SCAN in VASP, lined up by the atoms' potentials in each slab's middle, and followed to the interface along any field there.", "check_against_measurements": {"summary": "The barriers were compared with published measurements on 249 pairs, whatever face was measured and with a pair's two barriers related by its measured gap, and were 0.45 eV off for electrons and 0.53 for holes (root mean square), with the largest misses on wide gaps. Their differences between two substrates under one metal beat predicting none, though for electrons only narrowly without the gaps of over 5 eV, but those between two metals on one substrate didn't: they were 0.44 eV off against 0.38, though 70% of those measured at 0.2 eV or more had the right sign. The works were compared with those of 62 pairs, mostly from liquid drops on ceramics or glass and then raised by 28% (the median by which the solid metals' calculated surface energies exceed their liquids' measured surface tensions), and were 0.76 J/m² too high on average, most of all on nitrides, SiC and diamond, and their differences were worse than predicting none (1.04 against 0.54 J/m²). The dipole is unchecked. Where two metals' barriers were calculated to differ by 0.65 eV or more, the measured difference was typically a third of that, so a ranking of metals is the calculation's, and may not hold in real contacts. The 25 electron barriers that were calculated at 0.6 eV or less, with 1.5 eV or more for holes, were 0.5 eV too low on average. About a fifth of the library was added after this comparison: most of its magnets, ordered alloys and semimetals, every crystal of over 24 atoms, and those with Pr, Nd or a noble gas. Eleven electron barriers with those metals, seven of them Cr's, were then 0.77 eV off, or 0.43 without Cr on BN, which was 2.2 eV too low. Three more were stopped unfinished.", "properties": {"electron barrier": {"bar": "missed, with an error in a change of substrate of 0.63 eV, against a bar of 0.40 and 1.31 for predicting no change", "least_change_taken_as_resolved": "0.65 eV"}, "hole barrier": {"bar": "missed, with an error in a change of substrate of 0.80 eV, against a bar of 0.40 and 1.71 for predicting no change", "least_change_taken_as_resolved": "0.8 eV"}}, "failed": {"a barrier's change between two metals on one substrate": "an error of 0.44 eV, against a bar of 0.40 and 0.38 for predicting no change", "work of separation": "an error in a change of 1.04 J/m², against a bar of 0.45 and 0.54 for predicting no change"}}, "known_limit": "Against measurements of liquid metals on crystals with a gap, this method's works of separation did worse than predicting no change. They are those of ideal, clean faces, and can be many times the measured ones, above all on diamond, SiC and nitrides.", "warnings": ["Nothing tests how far the two crystals would react in time, or whether this interface could be grown. Other faces, endings or oxygen contents can give very different values."], "caution": "Some of these results are doubtful; see the notes after them.", "substrate": {"formula": "As2Se3", "space_group": "P2_1/c", "lattice_lengths_A": [4.306, 9.982, 12.828], "face": "(010)", "cells_in_the_ending": 1, "outer_planes_before_relaxing": "Se₂, As₂Se at 1.0 Å, As₂Se at 2.2 Å, Se₂ at 3.0 Å", "on_the_relaxed_bare_face": "each element's outermost atom lies at a depth of 0.0 Å for Se and 0.8 Å for As", "hse06_gap_eV": 1.96, "r2scan_rvv10_gap_without_spin_orbit_coupling_eV": 1.47, "spin_orbit_coupling_included": true, "bare_ionisation_energy_eV": 5.66, "bare_electron_affinity_eV": 3.7}, "film": {"formula": "RuO2", "space_group": "P4_2/mnm", "lattice_lengths_A": [4.469, 4.469, 3.11], "face": "(100)", "cells_in_the_ending": 1, "outer_planes_before_relaxing": "O, Ru at 0.9 Å, O at 1.7 Å, O at 2.2 Å", "on_the_relaxed_bare_face": "each element's outermost atom lies at a depth of 0.0 Å for O and 1.0 Å for Ru", "note": "The lattice lengths are the unstrained crystal's, and the bare levels the strained film's.", "bare_work_function_eV": 5.81}, "fit": "4 cells of RuO₂(100) on 1 of As₂Se₃(010), with [010] along [100], in 52.2 Å² and 122 atoms; the film is strained by −2.4% and −3.8% in the plane and +4.1% along its normal", "values": {"electron_barrier_eV": 1.52, "hole_barrier_eV": 0.44, "work_of_separation_J_per_m2": 0.75, "shortest_distance_across_A": 1.79, "interface_dipole_eV": 0.59}, "standard_errors": {}, "definitions": {"electron_barrier_eV": "The substrate's conduction edge less the Fermi level.", "hole_barrier_eV": "The Fermi level less the substrate's valence edge.", "work_of_separation_J_per_m2": "The energy to part the interface into two relaxed slabs, with the film still strained.", "shortest_distance_across_A": "The shortest distance between an atom of the substrate and one of the film.", "interface_dipole_eV": "How far joining raises the film's levels against the substrate's, from where a common vacuum level puts them."}, "search": ["the learned potential PET-MAD, with D3's dispersion, relaxed 32 placings, and has a work of separation of 0.69 J/m² for this one", "As₂Se₃ ends, before relaxing and in one cell of its face, in Se₂, As₂Se at 1.0 Å, As₂Se at 2.2 Å, Se₂ at 3.0 Å", "RuO₂ ends, before relaxing and in one cell of its face, in O, Ru at 0.9 Å, O at 1.7 Å, O at 2.2 Å"], "other_endings": [], "bonding": "shortest distance across 1.79 Å (O–As, the film's atom first); contacts within 1.17 times their covalent radii and 0.7 Å of both atoms' shortest: O–As 3.8 per nm² at 1.79–1.84 Å, Ru–Se 5.7 per nm² at 2.48–2.57 Å", "structure": {"cell_A": [[4.306, 0.0, 0.0], [-0.109, 12.122, 0.0], [0.0, 0.0, 51.2]], "symbols": "Se Se As As Se Se As As Se Se Se Se As As Se Se As As Se Se Se Se As As Se Se As As Se Se Se Se As As Se Se As As Se Se Se Se As As Se Se As As Se Se O Ru O O Ru O O Ru O O Ru O O Ru O O Ru O O Ru O O Ru O O Ru O O Ru O O Ru O O Ru O O Ru O O Ru O O Ru O O Ru O O Ru O O Ru O O Ru O O Ru O O Ru O O Ru O O Ru O O Ru O", "substrate_atoms": 50, "positions_from_the_learned_potential_A": [[2.31, 10.37, 6.51], [2.38, 4.96, 6.67], [3.85, 12.05, 7.36], [3.94, 3.3, 7.51], [0.33, 7.64, 7.56], [2.53, 1.57, 8.5], [1.75, 9.35, 8.6], [1.75, 6.02, 8.72], [0.17, 11.0, 9.42], [0.22, 4.33, 9.6], [4.12, 7.92, 11.5], [4.18, 1.18, 11.78], [2.62, 6.2, 12.35], [2.61, 2.86, 12.56], [1.81, 10.65, 12.61], [4.01, 4.59, 13.57], [0.4, 8.92, 13.62], [0.52, 0.13, 13.83], [1.97, 7.25, 14.4], [2.02, 1.86, 14.68], [2.17, 10.26, 16.49], [2.23, 4.88, 16.77], [3.68, 11.99, 17.34], [3.8, 3.2, 17.55], [0.18, 7.53, 17.6], [2.39, 1.47, 18.56], [1.59, 9.26, 18.61], [1.58, 5.93, 18.83], [0.02, 10.94, 19.39], [0.07, 4.2, 19.67], [4.12, 7.92, 21.48], [4.18, 1.18, 21.76], [2.62, 6.2, 22.33], [2.61, 2.86, 22.55], [1.81, 10.65, 22.59], [4.01, 4.59, 23.55], [0.4, 8.92, 23.6], [0.52, 0.13, 23.82], [1.97, 7.25, 24.38], [2.02, 1.86, 24.66], [1.53, 10.34, 26.59], [1.51, 4.92, 26.81], [3.04, 11.86, 27.39], [3.06, 3.34, 27.45], [3.86, 7.5, 29.69], [1.69, 1.49, 28.33], [1.24, 9.3, 29.52], [1.29, 5.72, 29.53], [4.01, 11.11, 29.85], [3.95, 3.95, 29.83], [-0.01, 7.55, 44.69], [0.58, 9.07, 43.75], [1.58, 7.56, 42.91], [3.71, 9.08, 42.28], [2.82, 7.56, 41.42], [1.92, 9.07, 40.54], [4.08, 7.55, 39.96], [0.64, 9.07, 39.08], [1.5, 7.57, 38.17], [3.64, 9.08, 37.66], [2.79, 7.57, 36.73], [1.88, 9.07, 35.86], [4.04, 7.55, 35.23], [0.63, 9.07, 34.35], [1.56, 7.55, 33.52], [3.69, 9.08, 32.82], [2.78, 7.52, 32.02], [1.73, 9.14, 31.25], [-0.04, 10.58, 44.69], [0.55, 12.1, 43.75], [1.56, 10.59, 42.91], [3.68, 12.11, 42.28], [2.79, 10.59, 41.42], [1.89, 12.1, 40.54], [4.06, 10.58, 39.96], [0.61, 12.1, 39.08], [1.47, 10.6, 38.17], [3.61, 12.11, 37.66], [2.77, 10.58, 36.74], [1.87, 12.09, 35.91], [4.03, 10.57, 35.26], [0.62, 12.1, 34.43], [1.55, 10.61, 33.57], [3.82, 0.08, 32.93], [2.78, 10.71, 32.06], [2.02, 0.17, 31.38], [0.04, 1.49, 44.69], [0.64, 3.01, 43.75], [1.64, 1.5, 42.91], [3.76, 3.02, 42.28], [2.88, 1.5, 41.42], [1.97, 3.01, 40.54], [4.14, 1.49, 39.96], [0.69, 3.01, 39.08], [1.55, 1.51, 38.17], [3.7, 3.02, 37.66], [2.86, 1.49, 36.78], [1.97, 3.02, 35.96], [4.14, 1.49, 35.34], [0.73, 3.03, 34.52], [1.7, 1.53, 33.74], [3.86, 3.0, 33.03], [2.75, 1.66, 32.19], [1.67, 2.9, 31.33], [0.01, 4.52, 44.69], [0.61, 6.04, 43.75], [1.61, 4.53, 42.91], [3.74, 6.05, 42.28], [2.85, 4.53, 41.42], [1.95, 6.04, 40.54], [4.11, 4.52, 39.96], [0.67, 6.04, 39.08], [1.53, 4.54, 38.17], [3.67, 6.05, 37.66], [2.82, 4.55, 36.77], [1.91, 6.05, 35.87], [4.09, 4.55, 35.31], [0.65, 6.04, 34.37], [1.64, 4.51, 33.66], [3.71, 5.98, 32.83], [2.76, 4.33, 32.08], [1.74, 5.87, 31.31]], "relaxed_positions_A": [[2.31, 10.37, 6.51], [2.38, 4.96, 6.67], [3.85, 12.05, 7.36], [3.94, 3.3, 7.51], [0.33, 7.64, 7.56], [2.53, 1.57, 8.5], [1.75, 9.35, 8.6], [1.75, 6.02, 8.72], [0.17, 11.0, 9.42], [0.22, 4.33, 9.6], [4.12, 7.92, 11.5], [4.18, 1.18, 11.78], [2.62, 6.2, 12.35], [2.61, 2.86, 12.56], [1.81, 10.65, 12.61], [4.01, 4.59, 13.57], [0.4, 8.92, 13.62], [0.52, 0.13, 13.83], [1.97, 7.25, 14.4], [2.02, 1.86, 14.68], [2.17, 10.26, 16.49], [2.23, 4.88, 16.77], [3.68, 11.99, 17.34], [3.8, 3.2, 17.55], [0.18, 7.53, 17.6], [2.39, 1.47, 18.56], [1.59, 9.26, 18.61], [1.58, 5.93, 18.83], [0.02, 10.94, 19.39], [0.07, 4.2, 19.67], [4.12, 7.92, 21.48], [4.18, 1.18, 21.76], [2.62, 6.2, 22.33], [2.61, 2.86, 22.55], [1.81, 10.65, 22.59], [4.01, 4.59, 23.55], [0.4, 8.92, 23.6], [0.52, 0.13, 23.82], [1.97, 7.25, 24.38], [2.02, 1.86, 24.66], [1.39, 10.27, 26.71], [1.74, 4.9, 27.09], [2.86, 11.97, 26.84], [3.22, 3.25, 27.58], [4.03, 7.11, 30.04], [1.84, 1.31, 28.37], [1.36, 8.99, 29.9], [1.42, 5.32, 29.86], [4.04, 10.67, 30.19], [4.03, 3.58, 30.11], [0.12, 7.15, 44.99], [0.72, 8.67, 44.05], [1.72, 7.16, 43.21], [3.85, 8.68, 42.59], [2.96, 7.16, 41.72], [2.06, 8.67, 40.84], [4.22, 7.15, 40.26], [0.78, 8.67, 39.39], [1.64, 7.17, 38.48], [3.78, 8.68, 37.97], [2.92, 7.16, 37.04], [2.01, 8.67, 36.16], [4.17, 7.15, 35.54], [0.75, 8.68, 34.66], [1.68, 7.16, 33.82], [3.84, 8.7, 33.13], [2.93, 7.13, 32.34], [1.91, 8.78, 31.58], [0.1, 10.18, 44.99], [0.69, 11.7, 44.05], [1.69, 10.19, 43.21], [3.82, 11.71, 42.59], [2.93, 10.19, 41.72], [2.03, 11.7, 40.84], [4.19, 10.18, 40.26], [0.75, 11.7, 39.39], [1.61, 10.2, 38.48], [3.75, 11.71, 37.97], [2.89, 10.18, 37.06], [2.0, 11.68, 36.21], [4.15, 10.18, 35.56], [0.75, 11.7, 34.74], [1.67, 10.22, 33.87], [3.94, -0.29, 33.24], [2.94, 10.34, 32.39], [2.19, -0.21, 31.69], [0.18, 1.09, 44.99], [0.77, 2.61, 44.05], [1.78, 1.1, 43.21], [3.9, 2.62, 42.59], [3.01, 1.1, 41.72], [2.11, 2.61, 40.84], [4.28, 1.09, 40.26], [0.83, 2.61, 39.39], [1.69, 1.11, 38.48], [3.83, 2.62, 37.97], [2.98, 1.09, 37.09], [2.09, 2.62, 36.26], [4.27, 1.09, 35.65], [0.87, 2.63, 34.83], [1.81, 1.12, 34.02], [4.0, 2.61, 33.34], [2.88, 1.31, 32.49], [1.82, 2.53, 31.55], [0.15, 4.12, 44.99], [0.75, 5.64, 44.05], [1.75, 4.13, 43.21], [3.87, 5.65, 42.59], [2.99, 4.13, 41.72], [2.08, 5.64, 40.84], [4.25, 4.12, 40.26], [0.8, 5.64, 39.39], [1.67, 4.14, 38.48], [3.81, 5.65, 37.97], [2.95, 4.15, 37.07], [2.03, 5.66, 36.17], [4.22, 4.14, 35.62], [0.78, 5.64, 34.67], [1.77, 4.11, 33.95], [3.85, 5.59, 33.14], [2.93, 3.94, 32.4], [1.89, 5.46, 31.63]], "largest_force_eV_per_A": 0.071}, "notes_on_the_results": {"warnings": ["The joined cell has rearranged, moving an atom of Se in As₂Se₃ by 2.5 Å, and another search could end elsewhere.", "The crystals have begun to react or mix, and the values include that. These atoms have lost at least half of their shortest bonds to their own crystal, and are bonded to the other: 1 Se of As₂Se₃ (from As to Ru)."]}, "run_times": ["structure search with the learned potential PET-MAD and D3 (122 atoms): 245 s on 16 vCPUs (Intel Xeon).", "r²SCAN+rVV10 potentials and edges of a bulk crystal in our DFT code (20 atoms): 7 s on 16 vCPUs (AMD EPYC).", "HSE06 band edges of a bulk crystal in our DFT code (20 atoms): 35 s on 16 vCPUs (AMD EPYC).", "r²SCAN+rVV10 relaxation of a slab in our DFT code, 3 runs (50 to 122 atoms): 54 to 860 s each on 16 vCPUs (AMD EPYC).", "r²SCAN+rVV10 single point of a slab in our DFT code, 3 runs (50 to 122 atoms): 61 to 429 s each on 16 vCPUs (AMD EPYC)."]}